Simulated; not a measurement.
{"material": "A monolayer of NbOFCl (F above, Cl below), of NbOI₂'s type, with 180° walls", "method": "Plane-wave PAW DFT in VASP, with static nuclei and no spin or spin–orbit coupling, for a free-standing layer. The layer's type of structure is assumed, and it may never have been made in that form. Stripes of the two polarities, with two uncharged walls along the first lattice vector, are relaxed in r²SCAN+rVV10 and PBEsol, each on its own uniform layer's lattice, at 700 eV and 7×2 k-points in the wider cell. The starts aren't shaken, so a wall may be at a minimum or at the top of its barrier to motion, and no reconstruction was searched for. The FFT grids are set by hand, so that compared runs share them, and VASP warns wherever one is under its accurate size.", "definitions": "The layer has metal–oxygen chains along x, which halogens bridge along y, in a rectangular cell of 8 atoms. Its polar shift is the metals' along x, from midway between their oxygens. The pairing is the difference between the long and short metal–metal distances along y. A wall's energy is half the stripes' over the uniform layer's in the same cell, per length, and is negative if stripes are preferred. It's a lone wall's only where the stripes reach nearly the whole uniform shift. Its width is twice the uniform shift over the steepest gradient between rows, and so can't be much under their spacing.", "known_errors": ["These walls weren't checked against measurements. Their energy follows the depth of the polar well, which differs widely between the methods."], "walls that start within a pair of chains, in a period of 2 cells": {"energy_of_a_wall_meV_per_A": {"r²SCAN+rVV10": -0.41, "PBEsol": -0.68}, "share_of_the_uniform_shift_that_the_stripes_reach": {"r²SCAN+rVV10": 1.02, "PBEsol": 1.03}, "r²SCAN+rVV10": {"distance_between_walls_A": 6.3, "polar_shift_of_each_row_A": [-0.089, 0.089, 0.089, -0.089], "polar_shift_with_no_walls_A": 0.088}}, "walls that start within a pair of chains, in a period of 4 cells": {"energy_of_a_wall_meV_per_A": {"r²SCAN+rVV10": -0.38, "PBEsol": -0.66}, "width_A": {"r²SCAN+rVV10": 2.8, "PBEsol": 2.7}, "share_of_the_uniform_shift_that_the_stripes_reach": {"r²SCAN+rVV10": 1.02, "PBEsol": 1.03}, "r²SCAN+rVV10": {"distance_between_walls_A": 12.7, "polar_shift_of_each_row_A": [-0.089, 0.089, 0.088, 0.088, 0.089, -0.089, -0.088, -0.088], "polar_shift_with_no_walls_A": 0.088}}, "walls that start between two pairs of chains, in a period of 2 cells": {"energy_of_a_wall_meV_per_A": {"r²SCAN+rVV10": -0.65, "PBEsol": -0.27}, "share_of_the_uniform_shift_that_the_stripes_reach": {"r²SCAN+rVV10": 1.05, "PBEsol": 1.03}, "r²SCAN+rVV10": {"distance_between_walls_A": 6.3, "polar_shift_of_each_row_A": [-0.092, -0.092, 0.092, 0.092], "polar_shift_with_no_walls_A": 0.088}}, "walls that start between two pairs of chains, in a period of 4 cells": {"energy_of_a_wall_meV_per_A": {"r²SCAN+rVV10": -0.66, "PBEsol": -0.27}, "width_A": {"r²SCAN+rVV10": 3.3, "PBEsol": 3.4}, "share_of_the_uniform_shift_that_the_stripes_reach": {"r²SCAN+rVV10": 1.05, "PBEsol": 1.03}, "r²SCAN+rVV10": {"distance_between_walls_A": 12.7, "polar_shift_of_each_row_A": [-0.088, -0.092, 0.092, 0.088, 0.088, 0.092, -0.092, -0.088], "polar_shift_with_no_walls_A": 0.088}}, "lower_wall_in_the_wider_stripes": {"r²SCAN+rVV10": "between two pairs of chains", "PBEsol": "within a pair of chains"}, "methods_agree_on_its_energy's_sign": "yes", "r²SCAN+rVV10_structure_of_the_wider_stripes_with_walls_between_two_pairs_of_chains": {"cell_A": [[3.8372, 0.0, 0.0], [0.0, 25.3422, 0.0], [0.0, 0.0, 18.0]], "fractional_positions": {"Nb": "0.9775 0.9444 0.5110; 0.9771 0.0557 0.5110; 0.0483 0.1943 0.5110; 0.0480 0.3056 0.5110; 0.0480 0.4444 0.5110; 0.0483 0.5557 0.5110; 0.9771 0.6943 0.5110; 0.9775 0.8056 0.5110", "O": "0.5003 0.9415 0.5168; 0.5011 0.0585 0.5168; 0.5243 0.1915 0.5168; 0.5251 0.3085 0.5168; 0.5251 0.4415 0.5168; 0.5243 0.5585 0.5168; 0.5011 0.6915 0.5168; 0.5003 0.8085 0.5168", "F": "0.0084 0.0000 0.5973; 0.0127 0.1250 0.5785; 0.0170 0.2500 0.5973; 0.0190 0.3750 0.5786; 0.0170 0.5000 0.5973; 0.0127 0.6250 0.5785; 0.0084 0.7500 0.5973; 0.0065 0.8750 0.5786", "Cl": "0.9946 0.0000 0.4027; 0.0127 0.1250 0.4134; 0.0308 0.2500 0.4027; 0.0149 0.3750 0.4135; 0.0308 0.5000 0.4027; 0.0127 0.6250 0.4134; 0.9946 0.7500 0.4027; 0.0105 0.8750 0.4135"}}, "notes_on_the_results": {"doubts": ["No result for LDA: The layer has no polar well, and so no wall."]}, "run_times": ["r²SCAN+rVV10 relaxation in VASP, 3 runs (8 atoms): 831 to 1,592 s each on 16 vCPUs (AMD EPYC).", "r²SCAN+rVV10 relaxation in VASP, 9 runs (8 to 32 atoms): 451 to 7,390 s each on 32 vCPUs (AMD EPYC).", "PBEsol relaxation in VASP, 6 runs (8 to 16 atoms): 255 to 1,033 s each on 16 vCPUs (AMD EPYC, Intel Xeon).", "PBEsol relaxation in VASP, 5 runs (32 atoms): 1,106 to 7,256 s each on 32 vCPUs (AMD EPYC, Intel Xeon).", "LDA relaxation in VASP, 2 runs (8 atoms): 155 to 1,145 s each on 16 vCPUs (AMD EPYC)."]}